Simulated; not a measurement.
{"series": "Clusters of 6 atoms on Ti(0001)", "what_changes": "the metal", "about": "These values are gathered from the members' own records, and the series may have further members that aren't given here. A pair of members is compared in the methods that have both. The methods disagree on it if two put it in opposite orders, each by more than any stated margin, and it's otherwise too close to tell if one is within that margin. Signs are counted likewise. A percentage is null where the mean size is within the margin. Agreement between methods doesn't show that they're right.", "quantities": [{"quantity": "heaped less flat, for the whole cluster (positive if flat is lower), in eV", "methods_and_checks": ["Slab DFT in our DFT code, on the lowest flat and heaped clusters that a search with learned potentials and DFT found. Each semilocal method relaxed those, and any hybrid's or VASP's values are single points. A positive binding is a gain. One that breaks or much stretches a bond of the slab counts as reacted, and is used only where no other was found, or where most clusters react. A cluster is heaped if an atom sits on top of others, or stands over 1.2 Å above one and clearly further from the slab, so an upright one counts. Any other is called flat, and can be tilted, puckered or even three-dimensional. Either may be a saddle. This method missed our own marks against measurements. In r²SCAN+rVV10, dimers' binding on metals had a median error of 47% (0.09 eV; always guessing the measured median gives 34%), too strong in 6 of 14, with the right sign in 10 of 11 changes over 0.1 eV. Lone atoms' binding, nearly all on metals, had a median error of 26% (0.53 eV; always guessing the measured median gives 15%), too strong in 21 of 26, with the right sign in 48 of 62 changes over 0.1 eV. Whether the flat cluster of six is the lower gave the observed wetting in 50 of 59 pairs, and wrongly said 'wets' in 9 and 'does not wet' in 0, while guessing that metals alone are wetted gets 50. No nitride, silica or passivated face was among these. The search can miss a form's lowest cluster, and the slab, its mesh or a sheet's cell can be too small. A search of twice the effort from another seed, on 25 random pairs whose surface mostly stays intact, ended over 0.1 eV lower for 8 of 129 structures and as much higher for 1 (by at most 1.2 eV, or 11% of that one's binding against free atoms). It found 6 forms that the first hadn't, and missed 3. With a denser mesh (and a metal one layer thicker) or a wider sheet, the binding per atom of 12 clusters of four against free atoms moved by at most 0.09 eV (2%). Heaped less flat moved by at most 0.11 eV (10% of its mean size), but for one case whose new search missed the lowest heap, by 2.0 eV."], "members": [{"member": "Ag", "note": "Its own record lists doubts.", "PBEsol": 1.22, "r²SCAN+rVV10": 1.0, "RPBE": 0.98}, {"member": "Al", "note": "A reacted structure lies 0.4 eV lower in PBEsol. Its own record lists doubts.", "PBEsol": 0.44, "r²SCAN+rVV10": 0.27, "RPBE": 0.48}, {"member": "Au", "note": "Its own record lists doubts.", "PBEsol": 1.43, "r²SCAN+rVV10": 1.25, "RPBE": 1.43}, {"member": "Bi", "note": "Its own record lists doubts.", "PBEsol": 6.06, "r²SCAN+rVV10": 5.87, "RPBE": 5.31}, {"member": "Co", "note": "Its own record lists doubts.", "PBEsol": 1.52, "r²SCAN+rVV10": 0.59, "RPBE": 1.2}, {"member": "Cu", "note": "Its own record lists doubts.", "PBEsol": 1.33, "r²SCAN+rVV10": 1.27, "RPBE": 1.23}, {"member": "Fe", "note": "Its own record lists doubts.", "PBEsol": 0.83, "r²SCAN+rVV10": 0.28, "RPBE": 0.51}, {"member": "Mn", "note": "In r²SCAN+rVV10 its lone adatom is another, from a wider search. Its own record lists doubts.", "PBEsol": 0.65}, {"member": "Mo", "note": "A reacted structure lies 0.3 eV lower in PBEsol. Its own record lists doubts.", "PBEsol": 0.57, "r²SCAN+rVV10": 0.6, "RPBE": 0.49}, {"member": "Nb", "note": "Its own record lists doubts.", "PBEsol": -0.13, "r²SCAN+rVV10": -0.31, "RPBE": -0.23}, {"member": "Ni", "note": "Its own record lists doubts.", "PBEsol": 1.26}, {"member": "Re", "note": "Its own record lists doubts.", "PBEsol": 1.16, "r²SCAN+rVV10": 1.31, "RPBE": 1.28}, {"member": "Ru", "note": "Its own record lists doubts.", "PBEsol": 8.86, "r²SCAN+rVV10": 7.92, "RPBE": 8.08}, {"member": "Sb", "note": "Its own record lists doubts.", "PBEsol": 4.53}, {"member": "Sn", "note": "Its own record lists doubts.", "PBEsol": 0.71, "r²SCAN+rVV10": 0.54, "RPBE": 0.58}, {"member": "Ta", "note": "In r²SCAN+rVV10 its lone adatom is another, from a wider search. Its own record lists doubts.", "PBEsol": -0.29, "r²SCAN+rVV10": -0.59, "RPBE": -0.43}, {"member": "Ti", "note": "Its own record lists doubts.", "PBEsol": 0.32, "RPBE": 0.32}, {"member": "W", "note": "A reacted structure lies 0.5 eV lower in PBEsol. Its own record lists doubts.", "PBEsol": 0.47, "r²SCAN+rVV10": 0.37, "RPBE": 0.4}, {"member": "Zn", "note": "Its own record lists doubts.", "PBEsol": 0.67, "r²SCAN+rVV10": 0.5, "RPBE": 0.65}], "agreement": {"margin": 0.05, "RPBE against PBEsol": {"on_each_member's_sign": {"agree": 16, "disagree": 0}, "on_each_pair's_order": {"agree": 108, "disagree": 5, "too_close_to_tell": 7}, "mean_difference": -0.181, "mean_absolute_difference_as_percent_of_the_mean_size": 12.3, "mean_absolute_difference_in_changes_between_members_as_percent_of_their_mean_size": 12.8}, "r²SCAN+rVV10 against PBEsol": {"on_each_member's_sign": {"agree": 15, "disagree": 0}, "on_each_pair's_order": {"agree": 86, "disagree": 12, "too_close_to_tell": 7}, "mean_difference": -0.265, "mean_absolute_difference_as_percent_of_the_mean_size": 16.9, "mean_absolute_difference_in_changes_between_members_as_percent_of_their_mean_size": 14.7}}}, {"quantity": "binding per atom, against lone adatoms, in eV", "methods_and_checks": ["Slab DFT in our DFT code, on the lowest flat and heaped clusters that a search with learned potentials and DFT found. Each semilocal method relaxed those, and any hybrid's or VASP's values are single points. A positive binding is a gain. One that breaks or much stretches a bond of the slab counts as reacted, and is used only where no other was found, or where most clusters react. A cluster is heaped if an atom sits on top of others, or stands over 1.2 Å above one and clearly further from the slab, so an upright one counts. Any other is called flat, and can be tilted, puckered or even three-dimensional. Either may be a saddle. This method missed our own marks against measurements. In r²SCAN+rVV10, dimers' binding on metals had a median error of 47% (0.09 eV; always guessing the measured median gives 34%), too strong in 6 of 14, with the right sign in 10 of 11 changes over 0.1 eV. Lone atoms' binding, nearly all on metals, had a median error of 26% (0.53 eV; always guessing the measured median gives 15%), too strong in 21 of 26, with the right sign in 48 of 62 changes over 0.1 eV. Whether the flat cluster of six is the lower gave the observed wetting in 50 of 59 pairs, and wrongly said 'wets' in 9 and 'does not wet' in 0, while guessing that metals alone are wetted gets 50. No nitride, silica or passivated face was among these. The search can miss a form's lowest cluster, and the slab, its mesh or a sheet's cell can be too small. A search of twice the effort from another seed, on 25 random pairs whose surface mostly stays intact, ended over 0.1 eV lower for 8 of 129 structures and as much higher for 1 (by at most 1.2 eV, or 11% of that one's binding against free atoms). It found 6 forms that the first hadn't, and missed 3. With a denser mesh (and a metal one layer thicker) or a wider sheet, the binding per atom of 12 clusters of four against free atoms moved by at most 0.09 eV (2%). Heaped less flat moved by at most 0.11 eV (10% of its mean size), but for one case whose new search missed the lowest heap, by 2.0 eV."], "members": [{"member": "Ag", "note": "Its own record lists doubts.", "PBEsol": 0.11, "r²SCAN+rVV10": 0.24, "RPBE": 0.06}, {"member": "Al", "note": "A reacted structure lies 0.4 eV lower in PBEsol. Its own record lists doubts.", "PBEsol": 0.31, "r²SCAN+rVV10": 0.42, "RPBE": 0.3}, {"member": "Au", "note": "Its own record lists doubts.", "PBEsol": -0.03, "r²SCAN+rVV10": 0.12, "RPBE": -0.04}, {"member": "Bi", "note": "Its own record lists doubts.", "PBEsol": 0.02, "r²SCAN+rVV10": -0.05, "RPBE": -0.03}, {"member": "Co", "note": "Its own record lists doubts.", "PBEsol": 0.07, "r²SCAN+rVV10": 0.37, "RPBE": 0.08}, {"member": "Cu", "note": "Its own record lists doubts.", "PBEsol": 0.22, "r²SCAN+rVV10": 0.41, "RPBE": 0.2}, {"member": "Fe", "note": "Its own record lists doubts.", "PBEsol": 0.09, "r²SCAN+rVV10": 0.41, "RPBE": 0.19}, {"member": "Ir", "note": "Its own record lists doubts.", "PBEsol": -0.06, "r²SCAN+rVV10": 0.23, "RPBE": -0.1}, {"member": "Mg", "note": "Its own record lists doubts.", "PBEsol": -0.03, "r²SCAN+rVV10": -0.07, "RPBE": 0.0}, {"member": "Mn", "note": "In r²SCAN+rVV10 its lone adatom is another, from a wider search. Its own record lists doubts.", "PBEsol": 0.32, "r²SCAN+rVV10": 0.19, "RPBE": 0.19}, {"member": "Mo", "note": "A reacted structure lies 0.3 eV lower in PBEsol. Its own record lists doubts.", "PBEsol": 0.68, "r²SCAN+rVV10": 0.85, "RPBE": 0.69}, {"member": "Nb", "note": "Its own record lists doubts.", "PBEsol": 0.95, "r²SCAN+rVV10": 0.75, "RPBE": 0.84}, {"member": "Ni", "note": "Its own record lists doubts.", "PBEsol": 0.18, "r²SCAN+rVV10": 0.38, "RPBE": 0.18}, {"member": "Pd", "note": "Its own record lists doubts.", "PBEsol": 0.06, "r²SCAN+rVV10": 0.29, "RPBE": 0.06}, {"member": "Pt", "note": "Its own record lists doubts.", "PBEsol": -0.07, "r²SCAN+rVV10": 0.21, "RPBE": -0.11}, {"member": "Re", "note": "Its own record lists doubts.", "PBEsol": 0.43, "r²SCAN+rVV10": 0.65, "RPBE": 0.39}, {"member": "Rh", "note": "Its own record lists doubts.", "PBEsol": -0.05, "r²SCAN+rVV10": 0.28, "RPBE": -0.04}, {"member": "Ru", "note": "Its own record lists doubts.", "PBEsol": -0.06, "r²SCAN+rVV10": 0.22, "RPBE": -0.06}, {"member": "Sb", "note": "Its own record lists doubts.", "PBEsol": -0.05, "r²SCAN+rVV10": -0.14, "RPBE": -0.12}, {"member": "Sn", "note": "Its own record lists doubts.", "PBEsol": 0.14, "r²SCAN+rVV10": 0.11, "RPBE": 0.01}, {"member": "Ta", "note": "In r²SCAN+rVV10 its lone adatom is another, from a wider search. Its own record lists doubts.", "PBEsol": 1.2, "r²SCAN+rVV10": 1.18, "RPBE": 1.13}, {"member": "Ti", "note": "Its own record lists doubts.", "PBEsol": 0.45, "r²SCAN+rVV10": 0.18, "RPBE": 0.38}, {"member": "W", "note": "A reacted structure lies 0.5 eV lower in PBEsol. Its own record lists doubts.", "PBEsol": 0.99, "r²SCAN+rVV10": 1.19, "RPBE": 0.96}, {"member": "Zn", "note": "Its own record lists doubts.", "PBEsol": 0.13, "r²SCAN+rVV10": 0.24, "RPBE": 0.06}], "agreement": {"margin": 0.04, "r²SCAN+rVV10 against PBEsol": {"on_each_member's_sign": {"agree": 17, "disagree": 4, "too_close_to_tell": 3}, "on_each_pair's_order": {"agree": 181, "disagree": 34, "too_close_to_tell": 61}, "mean_difference": 0.111, "mean_absolute_difference_as_percent_of_the_mean_size": 65.1, "mean_absolute_difference_in_changes_between_members_as_percent_of_their_mean_size": 52.6}, "RPBE against PBEsol": {"on_each_member's_sign": {"agree": 19, "disagree": 0, "too_close_to_tell": 5}, "on_each_pair's_order": {"agree": 223, "disagree": 3, "too_close_to_tell": 50}, "mean_difference": -0.0325, "mean_absolute_difference_as_percent_of_the_mean_size": 16.4, "mean_absolute_difference_in_changes_between_members_as_percent_of_their_mean_size": 15.4}}}, {"quantity": "energy per atom over the bulk metal, in eV", "methods_and_checks": ["Slab DFT in our DFT code, on the lowest flat and heaped clusters that a search with learned potentials and DFT found. Each semilocal method relaxed those, and any hybrid's or VASP's values are single points. A positive binding is a gain. One that breaks or much stretches a bond of the slab counts as reacted, and is used only where no other was found, or where most clusters react. A cluster is heaped if an atom sits on top of others, or stands over 1.2 Å above one and clearly further from the slab, so an upright one counts. Any other is called flat, and can be tilted, puckered or even three-dimensional. Either may be a saddle. This method missed our own marks against measurements. In r²SCAN+rVV10, dimers' binding on metals had a median error of 47% (0.09 eV; always guessing the measured median gives 34%), too strong in 6 of 14, with the right sign in 10 of 11 changes over 0.1 eV. Lone atoms' binding, nearly all on metals, had a median error of 26% (0.53 eV; always guessing the measured median gives 15%), too strong in 21 of 26, with the right sign in 48 of 62 changes over 0.1 eV. Whether the flat cluster of six is the lower gave the observed wetting in 50 of 59 pairs, and wrongly said 'wets' in 9 and 'does not wet' in 0, while guessing that metals alone are wetted gets 50. No nitride, silica or passivated face was among these. The search can miss a form's lowest cluster, and the slab, its mesh or a sheet's cell can be too small. A search of twice the effort from another seed, on 25 random pairs whose surface mostly stays intact, ended over 0.1 eV lower for 8 of 129 structures and as much higher for 1 (by at most 1.2 eV, or 11% of that one's binding against free atoms). It found 6 forms that the first hadn't, and missed 3. With a denser mesh (and a metal one layer thicker) or a wider sheet, the binding per atom of 12 clusters of four against free atoms moved by at most 0.09 eV (2%). Heaped less flat moved by at most 0.11 eV (10% of its mean size), but for one case whose new search missed the lowest heap, by 2.0 eV."], "members": [{"member": "Ag", "note": "Its own record lists doubts.", "PBEsol": -0.31, "r²SCAN+rVV10": -0.09, "RPBE": -0.45}, {"member": "Al", "note": "A reacted structure lies 0.4 eV lower in PBEsol. Its own record lists doubts.", "PBEsol": -0.42, "r²SCAN+rVV10": -0.34, "RPBE": -0.4}, {"member": "Au", "note": "Its own record lists doubts.", "PBEsol": -0.93, "r²SCAN+rVV10": -0.73, "RPBE": -1.15}, {"member": "Co", "note": "Its own record lists doubts.", "PBEsol": -0.02, "r²SCAN+rVV10": 0.37, "RPBE": -0.05}, {"member": "Cu", "note": "Its own record lists doubts.", "PBEsol": -0.03, "r²SCAN+rVV10": 0.12, "RPBE": -0.19}, {"member": "Fe", "note": "Its own record lists doubts.", "PBEsol": 0.31, "r²SCAN+rVV10": 0.56, "RPBE": 0.22}, {"member": "Ir", "note": "Its own record lists doubts.", "PBEsol": -0.81, "r²SCAN+rVV10": -0.69, "RPBE": -1.04}, {"member": "Mg", "note": "Its own record lists doubts.", "PBEsol": -0.43, "r²SCAN+rVV10": -0.25, "RPBE": -0.3}, {"member": "Mo", "note": "A reacted structure lies 0.3 eV lower in PBEsol. Its own record lists doubts.", "PBEsol": 0.84, "r²SCAN+rVV10": 1.08, "RPBE": 0.77}, {"member": "Nb", "note": "Its own record lists doubts.", "PBEsol": 0.64, "r²SCAN+rVV10": 0.82, "RPBE": 0.58}, {"member": "Ni", "note": "Its own record lists doubts.", "PBEsol": -0.32, "r²SCAN+rVV10": -0.01, "RPBE": -0.43}, {"member": "Pd", "note": "Its own record lists doubts.", "PBEsol": -1.06, "r²SCAN+rVV10": -0.83, "RPBE": -1.2}, {"member": "Pt", "note": "Its own record lists doubts.", "PBEsol": -1.43, "r²SCAN+rVV10": -1.3, "RPBE": -1.64}, {"member": "Re", "note": "Its own record lists doubts.", "PBEsol": 0.9, "r²SCAN+rVV10": 1.1, "RPBE": 0.76}, {"member": "Rh", "note": "Its own record lists doubts.", "PBEsol": -0.94, "r²SCAN+rVV10": -0.8, "RPBE": -1.13}, {"member": "Ru", "note": "Its own record lists doubts.", "PBEsol": -0.13, "r²SCAN+rVV10": -0.01, "RPBE": -0.34}, {"member": "Ta", "note": "In r²SCAN+rVV10 its lone adatom is another, from a wider search. Its own record lists doubts.", "PBEsol": 0.87, "r²SCAN+rVV10": 1.12, "RPBE": 0.82}, {"member": "Ti", "note": "Its own record lists doubts.", "PBEsol": 0.29, "r²SCAN+rVV10": 0.49, "RPBE": 0.33}, {"member": "W", "note": "A reacted structure lies 0.5 eV lower in PBEsol. Its own record lists doubts.", "PBEsol": 1.35, "r²SCAN+rVV10": 1.68, "RPBE": 1.29}, {"member": "Zn", "note": "Its own record lists doubts.", "PBEsol": -0.41, "r²SCAN+rVV10": -0.26, "RPBE": -0.5}], "agreement": {"margin": 0.04, "r²SCAN+rVV10 against PBEsol": {"on_each_member's_sign": {"agree": 16, "disagree": 0, "too_close_to_tell": 4}, "on_each_pair's_order": {"agree": 177, "disagree": 0, "too_close_to_tell": 13}, "mean_difference": 0.204, "mean_absolute_difference_as_percent_of_the_mean_size": 32.7, "mean_absolute_difference_in_changes_between_members_as_percent_of_their_mean_size": 10.0}, "RPBE against PBEsol": {"on_each_member's_sign": {"agree": 18, "disagree": 0, "too_close_to_tell": 2}, "on_each_pair's_order": {"agree": 175, "disagree": 3, "too_close_to_tell": 12}, "mean_difference": -0.1, "mean_absolute_difference_as_percent_of_the_mean_size": 19.2, "mean_absolute_difference_in_changes_between_members_as_percent_of_their_mean_size": 12.3}}}]}